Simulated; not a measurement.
{"material": "Fm-3m Rh(100) on Fm-3m CaO(100)", "family": "metals on semiconductors and insulators", "design": {"substrate": "CaO", "film": "Rh", "fit": 1}, "method": "One abrupt interface between two stoichiometric slabs in vacuum, at 0 K, with the film strained to the substrate. Indices are on the axes of each space group's standard setting. Each crystal was relaxed beforehand in r²SCAN+rVV10 in VASP. The learned potential PET-MAD ranked its faces and endings, and with D3 chose the arrangement, and but for magnetic metals and some other magnets set the film's thinning and inner displacements and each slab's far face, which DFT holds as they are. r²SCAN+rVV10 in our DFT code (PAW, 480 eV, dipole correction) relaxed up to 6 Å on each side of the interface, and the same atoms of each slab alone, for up to three pairs of endings. The values are those of the pair with the highest work of separation less the cost of its two cuts, which is the potential's less what the bare slabs gain in DFT. Band edges are those of the unstrained bulk crystals in HSE06, plus any spin–orbit shift from r²SCAN in VASP, lined up by the atoms' potentials in each slab's middle, and followed to the interface along any field there.", "check_against_measurements": {"summary": "The barriers were compared with published measurements on 249 pairs, whatever face was measured and with a pair's two barriers related by its measured gap, and were 0.45 eV off for electrons and 0.53 for holes (root mean square), with the largest misses on wide gaps. Their differences between two substrates under one metal beat predicting none, though for electrons only narrowly without the gaps of over 5 eV, but those between two metals on one substrate didn't: they were 0.44 eV off against 0.38, though 70% of those measured at 0.2 eV or more had the right sign. The works were compared with those of 62 pairs, mostly from liquid drops on ceramics or glass and then raised by 28% (the median by which the solid metals' calculated surface energies exceed their liquids' measured surface tensions), and were 0.76 J/m² too high on average, most of all on nitrides, SiC and diamond, and their differences were worse than predicting none (1.04 against 0.54 J/m²). The dipole is unchecked. Where two metals' barriers were calculated to differ by 0.65 eV or more, the measured difference was typically a third of that, so a ranking of metals is the calculation's, and may not hold in real contacts. The 25 electron barriers that were calculated at 0.6 eV or less, with 1.5 eV or more for holes, were 0.5 eV too low on average. About a fifth of the library was added after this comparison: most of its magnets, ordered alloys and semimetals, every crystal of over 24 atoms, and those with Pr, Nd or a noble gas. Eleven electron barriers with those metals, seven of them Cr's, were then 0.77 eV off, or 0.43 without Cr on BN, which was 2.2 eV too low. Three more were stopped unfinished.", "properties": {"electron barrier": {"bar": "missed, with an error in a change of substrate of 0.63 eV, against a bar of 0.40 and 1.31 for predicting no change", "least_change_taken_as_resolved": "0.65 eV"}, "hole barrier": {"bar": "missed, with an error in a change of substrate of 0.80 eV, against a bar of 0.40 and 1.71 for predicting no change", "least_change_taken_as_resolved": "0.8 eV"}}, "failed": {"a barrier's change between two metals on one substrate": "an error of 0.44 eV, against a bar of 0.40 and 0.38 for predicting no change", "work of separation": "an error in a change of 1.04 J/m², against a bar of 0.45 and 0.54 for predicting no change"}}, "known_limit": "Against measurements of liquid metals on crystals with a gap, this method's works of separation did worse than predicting no change. They are those of ideal, clean faces, and can be many times the measured ones, above all on diamond, SiC and nitrides. Our DFT code often warns that a k-mesh, which is shifted off Γ, lacks the crystal's symmetry. For 107 bulk crystals with that warning, the HSE06 gaps were within 0.1 eV of VASP's. Its effect on the slabs is untested.", "warnings": ["Nothing tests how far the two crystals would react in time, or whether this interface could be grown. Other faces, endings or oxygen contents can give very different values."], "substrate": {"formula": "CaO", "space_group": "Fm-3m", "lattice_lengths_A": [4.793, 4.793, 4.793], "face": "(100)", "cells_in_the_ending": 1, "outer_planes_before_relaxing": "CaO, CaO at 2.4 Å", "on_the_relaxed_bare_face": "each element's outermost atom lies at a depth of 0.0 Å for Ca and 0.0 Å for O", "hse06_gap_eV": 5.31, "r2scan_rvv10_gap_without_spin_orbit_coupling_eV": 4.16, "spin_orbit_coupling_included": false, "bare_ionisation_energy_eV": 5.2, "bare_electron_affinity_eV": -0.12}, "film": {"formula": "Rh", "space_group": "Fm-3m", "lattice_lengths_A": [3.795, 3.795, 3.795], "face": "(100)", "cells_in_the_ending": 1, "outer_planes_before_relaxing": "Rh, Rh at 1.9 Å", "note": "The lattice lengths are the unstrained crystal's, and the bare levels the strained film's.", "bare_work_function_eV": 5.18}, "fit": "8 cells of Rh(100) on 5 of CaO(100), with [010] along [01-3], in 57.4 Å² and 136 atoms; the film is strained by −0.1% and −0.1% in the plane and +0.2% along its normal", "values": {"electron_barrier_eV": 2.52, "hole_barrier_eV": 2.79, "work_of_separation_J_per_m2": 1.16, "shortest_distance_across_A": 2.34, "interface_dipole_eV": 2.77}, "standard_errors": {}, "definitions": {"electron_barrier_eV": "The substrate's conduction edge less the Fermi level.", "hole_barrier_eV": "The Fermi level less the substrate's valence edge.", "work_of_separation_J_per_m2": "The energy to part the interface into two relaxed slabs, with the film still strained.", "shortest_distance_across_A": "The shortest distance between an atom of the substrate and one of the film.", "interface_dipole_eV": "How far joining raises the film's levels against the substrate's, from where a common vacuum level puts them."}, "search": ["the learned potential PET-MAD, with D3's dispersion, relaxed 32 placings, and has a work of separation of 1.36 J/m² for this one", "CaO ends, before relaxing and in one cell of its face, in CaO, CaO at 2.4 Å"], "other_endings": [], "bonding": "shortest distance across 2.34 Å (Rh–O, the film's atom first); contacts within 1.17 times their covalent radii and 0.7 Å of both atoms' shortest: Rh–O 7.0 per nm² at 2.34–2.35 Å, Rh–Ca 10.4 per nm² at 2.81–3.04 Å", "structure": {"cell_A": [[3.389, 6.778, 0.0], [-6.778, 3.389, 0.0], [0.0, 0.0, 44.8]], "symbols": "Ca O Ca O Ca O Ca O Ca O Ca O Ca O Ca O Ca O Ca O Ca O Ca O Ca O Ca O Ca O Ca O Ca O Ca O Ca O Ca O Ca O Ca O Ca O Ca O Ca O Ca O Ca O Ca O Ca O Ca O Ca O Ca O Ca O Ca O Ca O Ca O Ca O Ca O Ca O Ca O Rh Rh Rh Rh Rh Rh Rh Rh Rh Rh Rh Rh Rh Rh Rh Rh Rh Rh Rh Rh Rh Rh Rh Rh Rh Rh Rh Rh Rh Rh Rh Rh Rh Rh Rh Rh Rh Rh Rh Rh Rh Rh Rh Rh Rh Rh Rh Rh Rh Rh Rh Rh Rh Rh Rh Rh", "substrate_atoms": 80, "positions_from_the_learned_potential_A": [[-1.69, 5.08, 7.15], [-3.39, 3.39, 7.18], [-3.39, 3.39, 9.52], [-1.7, 5.08, 9.53], [-1.69, 5.08, 11.91], [-3.39, 3.39, 11.91], [-3.39, 3.39, 14.31], [-1.69, 5.08, 14.31], [-1.69, 5.08, 16.7], [-3.39, 3.39, 16.7], [-3.39, 3.39, 19.1], [-1.69, 5.08, 19.1], [-1.71, 5.08, 21.49], [-3.37, 3.4, 21.49], [-3.39, 3.33, 23.89], [-1.71, 5.02, 23.9], [-1.69, 8.47, 7.15], [-3.39, 6.78, 7.18], [-3.39, 6.78, 9.52], [-1.7, 8.47, 9.53], [-1.69, 8.47, 11.91], [-3.39, 6.78, 11.91], [-3.39, 6.78, 14.31], [-1.69, 8.47, 14.31], [-1.69, 8.47, 16.7], [-3.39, 6.78, 16.7], [-3.39, 6.78, 19.1], [-1.69, 8.47, 19.1], [-1.69, 8.47, 21.45], [-3.41, 6.77, 21.49], [-3.39, 6.84, 23.89], [-1.69, 8.48, 23.65], [-5.08, 5.08, 7.15], [-3.39, 10.16, 7.18], [-3.39, 10.17, 9.52], [-5.08, 5.08, 9.53], [-5.08, 5.08, 11.91], [-6.78, 3.39, 11.91], [-6.78, 3.39, 14.31], [-5.08, 5.08, 14.31], [-5.08, 5.08, 16.7], [-6.78, 3.39, 16.7], [3.39, 6.78, 19.1], [-5.08, 5.08, 19.1], [-5.07, 5.09, 21.49], [-0.01, 0.02, 21.49], [-6.72, 3.39, 23.89], [-5.06, 5.16, 23.9], [1.7, 5.08, 7.15], [-0.0, 3.39, 7.18], [0.0, 3.39, 9.52], [1.69, 5.08, 9.53], [1.69, 5.08, 11.91], [0.0, 3.39, 11.91], [0.0, 3.39, 14.31], [1.69, 5.08, 14.31], [1.69, 5.08, 16.7], [0.0, 3.39, 16.7], [0.0, 3.39, 19.1], [1.69, 5.08, 19.1], [1.7, 5.1, 21.49], [0.0, 3.39, 21.47], [0.0, 3.39, 23.81], [1.63, 5.11, 23.9], [-1.69, 1.69, 7.15], [-0.0, 6.78, 7.18], [0.0, 6.78, 9.52], [-1.7, 1.69, 9.53], [-1.69, 1.69, 11.91], [0.0, 6.78, 11.91], [0.0, 6.78, 14.31], [-1.69, 1.69, 14.31], [-1.69, 1.69, 16.7], [0.0, 6.78, 16.7], [0.0, 6.78, 19.1], [-1.69, 1.69, 19.1], [-1.69, 1.68, 21.49], [0.01, 6.76, 21.48], [-0.06, 6.78, 23.89], [-1.62, 1.68, 23.9], [-3.39, 9.33, 37.65], [1.69, 6.79, 35.84], [-0.0, 7.64, 33.94], [1.69, 6.79, 32.04], [0.01, 7.64, 30.16], [1.69, 6.79, 28.25], [-0.08, 7.57, 26.56], [-5.08, 5.95, 37.65], [-0.0, 3.4, 35.84], [-1.7, 4.25, 33.94], [-0.0, 3.4, 32.04], [-1.69, 4.23, 30.14], [-0.0, 3.41, 27.9], [-1.49, 4.64, 26.05], [-2.54, 6.79, 37.65], [-4.24, 7.64, 35.84], [0.85, 5.1, 33.94], [-4.24, 7.64, 32.04], [0.82, 5.1, 30.14], [-4.31, 7.64, 28.28], [1.25, 4.9, 26.04], [0.0, 7.64, 37.65], [-1.7, 8.49, 35.84], [-3.39, 9.34, 33.94], [-1.7, 8.49, 32.04], [-3.4, 9.34, 30.16], [-1.7, 8.49, 28.36], [-3.31, 9.41, 26.57], [-4.23, 3.4, 37.65], [-5.93, 4.25, 35.84], [-0.85, 1.71, 33.94], [-5.93, 4.25, 32.04], [-0.82, 1.71, 30.14], [-5.93, 4.33, 28.28], [-1.24, 1.9, 26.05], [-1.69, 4.25, 37.65], [-3.39, 5.1, 35.84], [-5.09, 5.95, 33.94], [-3.39, 5.1, 32.04], [-5.09, 5.97, 30.15], [-3.39, 5.1, 28.25], [-5.27, 5.55, 26.05], [0.85, 5.1, 37.65], [-0.85, 5.95, 35.84], [-2.54, 6.79, 33.94], [-0.85, 5.95, 32.04], [-2.55, 6.78, 30.16], [-0.85, 5.88, 28.28], [-2.62, 6.87, 26.56], [-0.84, 1.71, 37.65], [-2.54, 2.56, 35.84], [-4.24, 3.41, 33.94], [-2.54, 2.56, 32.04], [-4.23, 3.42, 30.16], [-2.47, 2.55, 28.28], [-4.16, 3.33, 26.57]], "relaxed_positions_A": [[-1.69, 5.08, 7.15], [-3.39, 3.39, 7.18], [-3.39, 3.39, 9.52], [-1.7, 5.08, 9.53], [-1.69, 5.08, 11.91], [-3.39, 3.39, 11.91], [-3.39, 3.39, 14.31], [-1.69, 5.08, 14.31], [-1.69, 5.08, 16.7], [-3.39, 3.39, 16.7], [-3.39, 3.39, 19.1], [-1.69, 5.08, 19.1], [-1.7, 5.08, 21.5], [-3.37, 3.4, 21.48], [-3.4, 3.33, 23.88], [-1.73, 5.0, 23.91], [-1.69, 8.47, 7.15], [-3.39, 6.78, 7.18], [-3.39, 6.78, 9.52], [-1.7, 8.47, 9.53], [-1.69, 8.47, 11.91], [-3.39, 6.78, 11.91], [-3.39, 6.78, 14.31], [-1.69, 8.47, 14.31], [-1.69, 8.47, 16.7], [-3.39, 6.78, 16.7], [-3.39, 6.78, 19.1], [-1.69, 8.47, 19.1], [-1.69, 8.47, 21.44], [-3.41, 6.77, 21.48], [-3.38, 6.84, 23.87], [-1.69, 8.47, 23.65], [-5.08, 5.08, 7.15], [-3.39, 10.16, 7.18], [-3.39, 10.17, 9.52], [-5.08, 5.08, 9.53], [-5.08, 5.08, 11.91], [-6.78, 3.39, 11.91], [-6.78, 3.39, 14.31], [-5.08, 5.08, 14.31], [-5.08, 5.08, 16.7], [-6.78, 3.39, 16.7], [3.39, 6.78, 19.1], [-5.08, 5.08, 19.1], [-5.08, 5.09, 21.5], [-0.01, 0.02, 21.48], [-6.72, 3.38, 23.88], [-5.05, 5.17, 23.91], [1.7, 5.08, 7.15], [-0.0, 3.39, 7.18], [0.0, 3.39, 9.52], [1.69, 5.08, 9.53], [1.69, 5.08, 11.91], [0.0, 3.39, 11.91], [0.0, 3.39, 14.31], [1.69, 5.08, 14.31], [1.69, 5.08, 16.7], [0.0, 3.39, 16.7], [0.0, 3.39, 19.1], [1.69, 5.08, 19.1], [1.69, 5.09, 21.5], [-0.0, 3.39, 21.49], [-0.0, 3.39, 23.87], [1.61, 5.12, 23.91], [-1.69, 1.69, 7.15], [-0.0, 6.78, 7.18], [0.0, 6.78, 9.52], [-1.7, 1.69, 9.53], [-1.69, 1.69, 11.91], [0.0, 6.78, 11.91], [0.0, 6.78, 14.31], [-1.69, 1.69, 14.31], [-1.69, 1.69, 16.7], [0.0, 6.78, 16.7], [0.0, 6.78, 19.1], [-1.69, 1.69, 19.1], [-1.69, 1.69, 21.5], [0.01, 6.76, 21.48], [-0.06, 6.79, 23.87], [-1.61, 1.66, 23.91], [-3.38, 9.32, 37.63], [1.7, 6.78, 35.82], [-0.0, 7.63, 33.92], [1.69, 6.78, 32.03], [0.01, 7.62, 30.14], [1.69, 6.78, 28.26], [-0.03, 7.63, 26.55], [-5.08, 5.93, 37.63], [0.0, 3.39, 35.82], [-1.7, 4.24, 33.92], [-0.0, 3.39, 32.03], [-1.68, 4.24, 30.13], [-0.0, 3.39, 28.07], [-1.7, 4.41, 26.18], [-2.54, 6.78, 37.63], [-4.24, 7.63, 35.82], [0.85, 5.09, 33.92], [-4.24, 7.63, 32.03], [0.84, 5.07, 30.13], [-4.29, 7.58, 28.24], [1.01, 5.09, 26.18], [0.0, 7.63, 37.63], [-1.69, 8.47, 35.82], [-3.39, 9.32, 33.92], [-1.7, 8.48, 32.03], [-3.4, 9.33, 30.14], [-1.7, 8.48, 28.31], [-3.36, 9.32, 26.55], [-4.23, 3.39, 37.63], [-5.93, 4.24, 35.82], [-0.85, 1.7, 33.92], [-5.93, 4.24, 32.03], [-0.84, 1.71, 30.13], [-5.98, 4.29, 28.24], [-1.01, 1.69, 26.18], [-1.69, 4.24, 37.63], [-3.39, 5.09, 35.82], [-5.08, 5.93, 33.92], [-3.39, 5.09, 32.03], [-5.1, 5.94, 30.13], [-3.39, 5.09, 28.26], [-5.08, 5.77, 26.18], [0.85, 5.09, 37.63], [-0.85, 5.93, 35.82], [-2.54, 6.78, 33.92], [-0.85, 5.93, 32.03], [-2.55, 6.77, 30.14], [-0.8, 5.88, 28.24], [-2.54, 6.81, 26.55], [-0.84, 1.7, 37.63], [-2.54, 2.54, 35.82], [-4.24, 3.39, 33.92], [-2.54, 2.54, 32.03], [-4.23, 3.4, 30.14], [-2.49, 2.59, 28.24], [-4.24, 3.36, 26.55]], "largest_force_eV_per_A": 0.034}, "run_times": ["structure search with the learned potential PET-MAD and D3 (136 atoms): 163 s on 16 vCPUs (AMD EPYC).", "r²SCAN+rVV10 potentials and edges of a bulk crystal in our DFT code (2 atoms): 4 s on 16 vCPUs (AMD EPYC).", "HSE06 band edges of a bulk crystal in our DFT code (2 atoms): 9 s on 16 vCPUs (AMD EPYC).", "r²SCAN+rVV10 relaxation of a slab in our DFT code, 3 runs (56 to 136 atoms): 39 to 1,198 s each on 16 vCPUs (AMD EPYC).", "r²SCAN+rVV10 single point of a slab in our DFT code, 3 runs (56 to 136 atoms): 41 to 316 s each on 16 vCPUs (AMD EPYC)."]}